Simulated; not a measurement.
{"formula": "La3Bi5O12", "space_group": "I-43m", "property": "Raman spectrum", "method": {"name": "harmonic modes at Γ, from force constants, Born charges and Raman tensors by perturbation theory in r²SCAN, with Placzek's formula for a powder's areas at 532 nm and 300 K, off resonance", "program": "The DFT code, with our own scripts for the modes, their symmetries and their areas", "known_error": "In our tests on 40 insulators, half of 110 measured Raman lines were met within 1.4%, and nine in ten within 7%; the line of largest area was the one that is measured strongest in 8 of 10 crystals (whose spectra we took from memory), and no efficiency was set against a measured one."}, "notes": ["Strongest means of largest area. Widths aren't calculated, and a narrow line may stand taller.", "Only a few kinds of bond are examined in naming a mode's motion, so it may also stretch others.", "The vibrations are calculated without spin–orbit coupling, which can shift them with such heavy atoms.", "The remaining notes are on the crystal's structure and ground state.", "With spin–orbit coupling a gap in r²SCAN is usually too narrow, so it needn't be nearer the real one than the gap without."], "caution": "Some of these results are doubtful; see the notes after them.", "structure": {"cell": {"a": 11.355}, "sites": [["La", "12d", 0.25, 0.5, 0], ["Bi", "8c", 0.2446, 0.2446, 0.2446], ["Bi", "12e", 0.2786, 0, 0], ["O", "24g", 0.1032, 0.1032, 0.3884], ["O", "24g", 0.1359, 0.1359, 0.6621]], "relaxed_in": "r²SCAN", "starting_structure": "a guess, made by putting other elements into another crystal's structure, and relaxing or resizing it with learned potentials"}, "values": {"lines_allowed_by_symmetry": 32, "strongest_line_cm-1": 117, "strongest_line_percent_of_area": 17, "strongest_line_efficiency_1e-9_per_cm_per_sr": 370, "total_efficiency_1e-9_per_cm_per_sr": 2100, "lines": [{"frequency_cm-1": 60, "symmetry": "T2", "area_percent_of_strongest": "<1", "kinetic_energy_and_motion": "Bi 76%; bends Bi₁₀O₂₄ groups"}, {"frequency_cm-1": 74, "symmetry": "T2", "area_percent_of_strongest": 2, "kinetic_energy_and_motion": "Bi 73%, La 19%; bends Bi₁₀O₂₄ groups"}, {"frequency_cm-1": 86, "symmetry": "E", "area_percent_of_strongest": "<1", "kinetic_energy_and_motion": "Bi 77%, La 15%; bends Bi₁₀O₂₄ groups"}, {"frequency_cm-1": 90, "symmetry": "T2", "area_percent_of_strongest": 38, "kinetic_energy_and_motion": "Bi 81%; bends Bi₁₀O₂₄ groups"}, {"frequency_cm-1": 91, "symmetry": "E", "area_percent_of_strongest": 16, "kinetic_energy_and_motion": "Bi 81%, O 17%; bends Bi₁₀O₂₄ groups"}, {"frequency_cm-1": 108, "symmetry": "A1", "area_percent_of_strongest": 14, "kinetic_energy_and_motion": "Bi 95%; bends Bi₁₀O₂₄ groups"}, {"frequency_cm-1": 115, "symmetry": "T2", "area_percent_of_strongest": 17, "kinetic_energy_and_motion": "Bi 69%, La 28%; bends Bi₁₀O₂₄ groups"}, {"frequency_cm-1": 117, "symmetry": "A1", "area_percent_of_strongest": 100, "kinetic_energy_and_motion": "Bi 95%; bends Bi₁₀O₂₄ groups"}, {"frequency_cm-1": 128, "symmetry": "T2", "area_percent_of_strongest": 35, "kinetic_energy_and_motion": "O 36%, Bi 33%, La 31%"}, {"frequency_cm-1": 143, "symmetry": "T2", "area_percent_of_strongest": 2, "kinetic_energy_and_motion": "La 68%, Bi 23%"}, {"frequency_cm-1": 168, "symmetry": "T2", "area_percent_of_strongest": 2, "kinetic_energy_and_motion": "La 56%, Bi 30%"}, {"frequency_cm-1": 178, "symmetry": "E", "area_percent_of_strongest": 1, "kinetic_energy_and_motion": "La 48%, O 28%, Bi 24%"}, {"frequency_cm-1": 210, "symmetry": "E", "area_percent_of_strongest": 11, "kinetic_energy_and_motion": "O 63%, La 31%; bends Bi₁₀O₂₄ groups"}, {"frequency_cm-1": 212, "symmetry": "T2", "area_percent_of_strongest": "<1", "kinetic_energy_and_motion": "O 63%, La 28%; bends Bi₁₀O₂₄ groups"}, {"frequency_cm-1": 220, "symmetry": "T2", "area_percent_of_strongest": 3, "kinetic_energy_and_motion": "O 85%; bends Bi₁₀O₂₄ groups"}, {"frequency_cm-1": 243, "symmetry": "E", "area_percent_of_strongest": 12, "kinetic_energy_and_motion": "O 100%; bends Bi₁₀O₂₄ groups"}, {"frequency_cm-1": 258, "symmetry": "A1", "area_percent_of_strongest": 44, "kinetic_energy_and_motion": "O 99%; bends Bi₁₀O₂₄ groups"}, {"frequency_cm-1": 262, "symmetry": "T2", "area_percent_of_strongest": 23, "kinetic_energy_and_motion": "O 85%; bends Bi₁₀O₂₄ groups"}, {"frequency_cm-1": 278, "symmetry": "T2", "area_percent_of_strongest": 8, "kinetic_energy_and_motion": "O 94%; stretches La–O"}, {"frequency_cm-1": 310, "symmetry": "E", "area_percent_of_strongest": 8, "kinetic_energy_and_motion": "O 94%; stretches Bi–O"}, {"frequency_cm-1": 325, "symmetry": "T2", "area_percent_of_strongest": 3, "kinetic_energy_and_motion": "O 94%; stretches Bi–O"}, {"frequency_cm-1": 340, "symmetry": "A1", "area_percent_of_strongest": "<1", "kinetic_energy_and_motion": "O 98%; stretches Bi–O"}, {"frequency_cm-1": 368, "symmetry": "T2", "area_percent_of_strongest": 51, "kinetic_energy_and_motion": "O 95%; bends Bi₁₀O₂₄ groups"}, {"frequency_cm-1": 465, "symmetry": "E", "area_percent_of_strongest": "<1", "kinetic_energy_and_motion": "O 99%; bends Bi₁₀O₂₄ groups"}, {"frequency_cm-1": 485, "symmetry": "T2", "area_percent_of_strongest": "<1", "kinetic_energy_and_motion": "O 97%; stretches Bi–O"}, {"frequency_cm-1": 504, "symmetry": "T2", "area_percent_of_strongest": 2, "kinetic_energy_and_motion": "O 95%; stretches Bi–O antisymmetrically"}, {"frequency_cm-1": 520, "symmetry": "E", "area_percent_of_strongest": 3, "kinetic_energy_and_motion": "O 97%; stretches La–O"}, {"frequency_cm-1": 557, "symmetry": "A1", "area_percent_of_strongest": 85, "kinetic_energy_and_motion": "O 97%; stretches Bi–O"}, {"frequency_cm-1": 571, "symmetry": "T2", "area_percent_of_strongest": 9, "kinetic_energy_and_motion": "O 96%; stretches Bi–O"}, {"frequency_cm-1": 600, "symmetry": "E", "area_percent_of_strongest": 4, "kinetic_energy_and_motion": "O 96%; stretches Bi–O"}, {"frequency_cm-1": 617, "symmetry": "T2", "area_percent_of_strongest": 3, "kinetic_energy_and_motion": "O 96%; stretches Bi–O"}, {"frequency_cm-1": 622, "symmetry": "A1", "area_percent_of_strongest": 80, "kinetic_energy_and_motion": "O 96%; stretches Bi–O"}], "optical_modes_by_where_symmetry_allows_them": {"Raman": "6A1 + 9E", "Raman and infrared": "17T2", "neither Raman nor infrared": "3A2 + 13T1"}, "mean_electronic_permittivity": 4.7}, "ground_state": {"method": "r²SCAN", "program": "dft", "energy_above_hull_meV_per_atom": 0, "magnetic_order": "none"}, "notes_on_the_results": {"notes": ["The line at 557 cm⁻¹ is 85% as strong as the strongest, so a small error could make them change places.", "In the vibration at 117 cm⁻¹, with the largest move of an atom taken as 0.1 Å, the first-order changes of length include +0.01 to +0.02 Å for Bi–O (2.07 to 2.28 Å long, and changing most at 2.28) and +0.02 to +0.03 Å for La–O (2.40 to 2.73 Å long, and changing most at 2.40).", "For the three strongest lines, the sites with at least 15% of the kinetic energy are: Bi2 (87%) in the A1 line at 117 cm⁻¹; O2 (65%) and O1 (32%) in the A1 line at 557 cm⁻¹; O1 (67%) and O2 (29%) in the A1 line at 622 cm⁻¹. An element's sites are numbered in the structure's order.", "Polar modes are given at their transverse frequencies, with only the Raman area that is scattered within about 15 cm⁻¹ of those. Their longitudinal and oblique waves scatter at other frequencies, up to 631 cm⁻¹, and are left out of the lines, the total and the shares.", "A separate calculation of its harmonic spectrum, by frozen waves, found no imaginary mode at its own wavevectors.", "The remaining notes are on the crystal's structure and ground state.", "The ground state's band edges weren't searched for again with spin–orbit coupling, so its gap with that may be too wide.", "Without spin–orbit coupling, a wide gap in r²SCAN of an oxide of Bi is typically within about 10% of the measured edge of absorption."]}, "run_times": {"this_property": ["r²SCAN DFPT Γ-point phonons, permittivity and Born charges with their ground state (40 atoms, 3×3×3 k-mesh, further k-points of its own for the field's response): 2.4 min on 16 vCPUs (AMD EPYC).", "r²SCAN DFPT Raman tensors and χ⁽²⁾ with their ground state (40 atoms, 2×2×2 k-mesh, further k-points of its own for the field's response): 2.5 min on 16 vCPUs (Intel Xeon).", "Together these used 79 vCPU-minutes."]}}